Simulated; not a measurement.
{"formula": "Sc2Te2S2O13", "space_group": "P-1", "property": "band gap", "method": {"name": "HSE06, without phonons or spin–orbit coupling, but for the values that name the coupling", "program": "dft"}, "notes": ["HSE06's band edges were sought on its k-mesh, at points where the ground state's bands lie at or near their edges, and where its own levels pointed to a narrower gap. So a place that symmetry doesn't fix is usually taken from those bands, and is only rough.", "The change that spin–orbit coupling makes to the gap is from HSE06 made self-consistent with it.", "Coordinates of k are in the reciprocal axes of the conventional cell."], "values": {"band_gap_eV": 5.17, "gap_type": "indirect, but nearly direct", "valence_top_at": "near k = (0.41, 0.22, −0.21)", "conduction_bottom_at": "zone-boundary point k = (0.5, 0.5, 0)", "least_direct_gap_eV": 5.2, "least_direct_gap_at": "near k = (0.45, 0.31, −0.03)", "band_gap_with_spin_orbit_eV": 5.13, "least_direct_gap_with_spin_orbit_eV": 5.15}, "structure": {"cell": {"a": 5.188, "b": 7.993, "c": 12.944, "alpha": 89.32, "beta": 87.74, "gamma": 72.42}, "sites": [["Sc", "2i", 0.0925, 0.2326, 0.3809], ["Sc", "2i", 0.2318, 0.2272, 0.8742], ["Te", "2i", 0.4383, 0.5771, 0.3696], ["Te", "2i", 0.4571, 0.4415, 0.1184], ["S", "2i", 0.1155, 0.0834, 0.1278], ["S", "2i", 0.2681, 0.0746, 0.6206], ["O", "2i", 0.0453, 0.1913, 0.2232], ["O", "2i", 0.1071, 0.9872, 0.894], ["O", "2i", 0.1161, 0.5932, 0.1335], ["O", "2i", 0.1522, 0.9354, 0.5943], ["O", "2i", 0.1447, 0.1645, 0.7171], ["O", "2i", 0.152, 0.2022, 0.044], ["O", "2i", 0.2088, 0.2099, 0.5375], ["O", "2i", 0.2502, 0.5686, 0.5717], ["O", "2i", 0.299, 0.3974, 0.3351], ["O", "2i", 0.369, 0.9409, 0.1406], ["O", "2i", 0.3876, 0.4044, 0.9598], ["O", "2i", 0.4112, 0.418, 0.7694], ["O", "2i", 0.4371, 0.9966, 0.3695]], "relaxed_in": "r²SCAN", "starting_structure": "a guess, made by putting other elements into another crystal's structure, and relaxing or resizing it with learned potentials"}, "ground_state": {"method": "r²SCAN", "program": "dft", "energy_above_hull_meV_per_atom": 0, "band_gap_eV": 4.21, "band_gap_with_spin_orbit_eV": 4.16, "magnetic_order": "none"}, "notes_on_the_results": {"notes": ["At their nearest, the two edges' k-points lie 0.25 Å⁻¹ apart."], "on_the_method": {"known_error": "In our tests on crystals other than halides to which it gave 4 to 6 eV, HSE06 missed 14 measured band gaps by 0.4 eV on average, nearly always too narrow, and 28 edges of absorption by as much, either way."}}, "run_times": {"this_property": ["HSE06 single point with band energies (38 atoms, 16 k-points, bands at 2 k-points): 4.9 min on 32 vCPUs (Intel Xeon).", "HSE06 single point with band energies (38 atoms, 8 k-points, bands at 3 k-points): 4.4 min on 16 vCPUs (AMD EPYC).", "HSE06+SOC single point with band energies (38 atoms, 8 k-points, bands at 3 k-points): 21 min on 32 vCPUs (AMD EPYC).", "Together these used 15 vCPU-hours."]}}